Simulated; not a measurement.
{"series": "Adsorption of CF2 on amorphous HfO₂", "what_changes": "how the surface is ended", "about": "These values are gathered from the members' own records, and the series may have further members that aren't given here. A pair of members is compared in the methods that have both. The methods disagree on it if two put it in opposite orders, each by more than any stated margin, and it's otherwise too close to tell if one is within that margin. Signs are counted likewise. A percentage is null where the mean size is within the margin. Agreement between methods doesn't show that they're right.", "quantities": [{"quantity": "adsorption energy, in eV", "methods_and_checks": ["Plane-wave PAW DFT, with one adsorbate in a periodic slab's cell. A learned potential proposed the poses, r²SCAN+rVV10 relaxed the best, and the other functionals took its lowest structure, which they relaxed again on metals and left as it was elsewhere, so another form may be lower in them. Each value is for the lowest structure found in which the adsorbate stays whole, counted from the clean slab and the free adsorbate, and is negative for binding. A member that reacted in every start, or in effect in its lowest structure, is missing. Reactions weren't searched for and no barrier was calculated, so a member with no remark on a lower product may be only metastable too. Members can also differ in their cell, as each one's coverage shows, and unlike surfaces in their slab's thickness and in how fully they're ended."], "members": [{"member": "bare amorphous HfO₂", "note": "0.8 per nm²; C bonded to the surface's Hf at 2.40 Å; the search also met a lower product of a reaction, at -4.06 eV in r²SCAN+rVV10; its class is unchecked against measurements", "r²SCAN+rVV10": -2.27, "rev-vdW-DF2": -1.99, "RPBE-D3": -1.66, "HSE06-D3": -2.23, "ωB97M-V": -2.12}, {"member": "amorphous HfO₂ with 6.7 F per nm²", "note": "0.8 per nm²; C bonded to the surface's Hf at 2.29 Å, with 1 Hf–O bond of the slab opened, reaching below the outermost atoms; counted from a metastable form of the clean slab; the search also met a lower product of a reaction, at -1.95 eV in r²SCAN+rVV10; its class is unchecked against measurements", "r²SCAN+rVV10": -1.46, "rev-vdW-DF2": -1.23, "RPBE-D3": -0.98, "HSE06-D3": -1.44, "ωB97M-V": -1.25}, {"member": "amorphous HfO₂ with 6.7 OH per nm²", "note": "0.8 per nm²; C bonded to the surface's Hf at 2.34 Å, with 1 C–F bond much stretched, with 1 Hf–O bond of the slab opened, reaching below the outermost atoms; the search also met a lower product of a reaction, at -3.08 eV in r²SCAN+rVV10; its class is unchecked against measurements; its own record has a doubt", "r²SCAN+rVV10": -1.76, "rev-vdW-DF2": -1.44, "RPBE-D3": -1.03, "HSE06-D3": -1.65, "ωB97M-V": -1.5}], "agreement": {"margin": 0.05, "all methods": {"on_each_member's_sign": {"agree": 3, "disagree": 0}, "on_each_pair's_order": {"agree": 2, "disagree": 0, "too_close_to_tell": 1}}, "rev-vdW-DF2 against r²SCAN+rVV10": {"on_each_member's_sign": {"agree": 3, "disagree": 0}, "on_each_pair's_order": {"agree": 3, "disagree": 0}, "mean_difference": 0.277, "mean_absolute_difference_as_percent_of_the_mean_size": 15.1, "mean_absolute_difference_in_changes_between_members_as_percent_of_their_mean_size": 11.1}, "RPBE-D3 against r²SCAN+rVV10": {"on_each_member's_sign": {"agree": 3, "disagree": 0}, "on_each_pair's_order": {"agree": 2, "disagree": 0, "too_close_to_tell": 1}, "mean_difference": 0.607, "mean_absolute_difference_as_percent_of_the_mean_size": 33.2, "mean_absolute_difference_in_changes_between_members_as_percent_of_their_mean_size": 30.9}, "HSE06-D3 against r²SCAN+rVV10": {"on_each_member's_sign": {"agree": 3, "disagree": 0}, "on_each_pair's_order": {"agree": 3, "disagree": 0}, "mean_difference": 0.0567, "mean_absolute_difference_as_percent_of_the_mean_size": 3.1, "mean_absolute_difference_in_changes_between_members_as_percent_of_their_mean_size": 11.1}, "ωB97M-V against r²SCAN+rVV10": {"on_each_member's_sign": {"agree": 3, "disagree": 0}, "on_each_pair's_order": {"agree": 3, "disagree": 0}, "mean_difference": 0.207, "mean_absolute_difference_as_percent_of_the_mean_size": 11.3, "mean_absolute_difference_in_changes_between_members_as_percent_of_their_mean_size": 13.6}}}]}